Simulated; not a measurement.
{"reaction": "MoF6 + Si2Cl6 → Mo(SiCl3)F5 + SiCl3F", "what": "Silylation in the gas: F on Mo changes places with SiCl3 on the Si of Si2Cl6.", "about": "One reaction of two uncharged molecules in the gas. The first is a precursor for atomic layer or chemical vapour deposition, a fragment of one or the product of its earlier exchanges, and the other a co-reactant, etchant, by-product or radical that it may meet. Such reactions run where doses overlap, and are only analogues of those on a surface. The reaction was listed by rule, so the same pair may react faster in another way, and its molecules may never have been made. Each is taken as a monomer, though some, such as BH3 and many of Al's, dimerise. Formulas show which atoms are joined, and no multiple bonds.", "method": {"program": "PySCF 2.15.1, in Gaussian basis sets with density fitting. Elements beyond Kr have scalar-relativistic core potentials, and lighter ones no relativity.", "search": "The learned potential OrbMol-v2 searched each molecule's shapes, conformers and spins. It sought the path from random guesses with the bonds half made, and by drawing the free molecules together, and followed each saddle down on both sides. Isomers of one complex are taken to interconvert freely.", "structures": "The lowest few forms of each molecule and the lowest path's saddles were relaxed in ωB97X-D3(BJ), in def2-TZVP with def2-SVP on C and H. So were that path's intermediates, and the reactants' complex and the deepest one where the potential binds them by over 34 kJ/mol, in one whole spin. That functional also gave the harmonic vibrations (by finite differences), the dipoles, the Mayer bond orders and the Hirshfeld charges, whose free atoms are spherical, spin-restricted Hartree–Fock ones.", "energies": "Single points on those structures in def2-TZVPD, with no counterpoise correction. ωB97M-V is the main method, and each molecule has the spin that is lowest in it. Open shells are unrestricted, and so is a singlet saddle, pair's complex or molecule with a partly filled d shell, where ωB97X-D3(BJ) finds that lower. Those states were tested for stability only in that functional, from which the others start. The d⁰ molecules of Cr, Ru and Os were tested too, unless a doubt says otherwise, but are taken as open shells only where all four functionals prefer that by 8 kJ/mol or more, since exact exchange favours it. Other singlet molecules are restricted and untested. r²SCAN has no exact exchange, and usually puts barriers too low. Spin–orbit coupling is left out, but for the levels of free O, OH and halogen atoms, which are from separate first-order PBE0 runs in our DFT code.", "CCSD(T)": "On restricted Hartree–Fock orbitals with a frozen core, in def2-TZVPP, plus MP2's change on going to def2-QZVPP. It isn't extrapolated to a complete basis. Transition metals' outer s and p shells, and the d shells of Ga to Br and In to I, are correlated in these valence bases with no counterpoise correction, which overbinds their saddles and complexes (by up to 26 kJ/mol, or 39%, in a few tests in MP2).", "thermal_terms": "Ideal gases at 1 bar, of rigid rotors with unscaled harmonic vibrations, each in one conformer. The entropy of modes under about 100 cm⁻¹ is damped by Grimme's formula. All the methods share these terms."}, "known_errors": ["Against measurements on small molecules, ωB97M-V missed three of our five marks. Its reaction enthalpies are off by 7 kJ/mol on average (8%) in 27 cases with no transition metal, which passed, and by 20 (24%) in 14 with one, which missed. Its 16 rates of abstraction are off threefold on average, which passed. Its 12 other rates are off twentyfold, and their changes between like cases by 106%, which missed. The worst are its only two of transition metals: Ti(NMe2)4 with NH3 is ten million times too slow, for no known reason, and Fe(CO)4 with H2, which changes spin, 20,000 times too fast. Its 20 activation energies are off by 7 kJ/mol (42%), which missed. In that order CCSD(T), which lacks that Ti case, is off by 6%, 16%, elevenfold, eightfold and 21%. Four more cases have no calculated rate. Nearly all the rates are of silanes and germanes, and none is of Mo, W, Ru, Rh or Ir, nor of an exchange between centres, a silylation, an addition to an oxo or a transfer of O.", "In 47 random cases with a rate, most of them small, a separate search from other random starts gave one over ten times higher in 1 (2%), by 300,000 times, and over ten times lower in 2.", "DFT refines only the potential's lowest saddle for a stage, unless that fails. "], "molecules": {"MoF6": {"spin": "singlet", "reacting_bonds": ["Mo–F 1.82 Å, order 0.97"], "charges_e": ["Mo +1.15"], "dipole_D": 0.0, "symmetry_number": 24}, "Si2Cl6": {"spin": "singlet", "reacting_bonds": ["Si–Si 2.31 Å, order 0.90"], "charges_e": ["Si +0.24"], "dipole_D": 0.0, "symmetry_number": 6}, "Mo(SiCl3)F5": {"spin": "singlet", "reacting_bonds": ["Mo–Si 2.53 Å, order 0.85"], "charges_e": ["Mo +0.94"], "dipole_D": 1.58, "symmetry_number": 1}, "SiCl3F": {"spin": "singlet", "reacting_bonds": ["Si–F 1.58 Å, order 1.18"], "charges_e": ["Si +0.42"], "dipole_D": 0.54, "symmetry_number": 3}}, "reaction_enthalpy_at_298_K_kJ_mol": {"ωB97M-V": -67.7, "PW6B95-D3(BJ)": -60.7, "PBE0-D3(BJ)": -42.3, "r²SCAN-D4": -28.7, "CCSD(T)": -68.1, "range": "39.4 kJ/mol, 74% of their mean size", "signs": "agree"}, "of_which_zero_point_kJ_mol": 1.4, "reaction_entropy_at_298_K_J_mol_K": 21.7, "ωB97M-V_reaction_free_energy_at_1_bar_kJ_mol": {"100 °C": -76.1, "200 °C": -78.6, "300 °C": -81.2, "400 °C": -83.8}, "paths": [{"whole_spin": "singlet", "tries": 176, "path": "The lowest found, which DFT didn't confirm whole, so it has no rate. A lower one may exist.", "stages": [{"no_saddle_in_DFT": "The potential has one between the reactants' complex and the products' complex. Its run crashed, or ran out of time or memory."}]}], "run_times": ["search over shapes, conformers and spins, with the learned potential OrbMol-v2, 4 runs (5 to 10 atoms): 20 to 28 s each on 4 vCPUs (AMD EPYC).", "ωB97X-D3(BJ) relaxations and vibrations, and single points in four functionals, in PySCF, 3 runs (5 to 8 atoms): 98 to 576 s each on 8 vCPUs (AMD EPYC, Intel Xeon).", "ωB97X-D3(BJ) relaxations and vibrations, and single points in four functionals, in PySCF (10 atoms): 1,316 s on 16 vCPUs (AMD EPYC).", "search for a reaction's path, with the learned potential OrbMol-v2, 2 runs (15 atoms): 377 to 388 s each on 16 vCPUs (Intel Xeon).", "a saddle search in PySCF, with no result as it passed its time limit: 60,004 s on 32 vCPUs (AMD EPYC).", "a saddle search in PySCF, with no result as it passed its time limit: 60,004 s on 60 vCPUs (Intel Xeon).", "CCSD(T) in a triple-zeta basis, and MP2 in that and a quadruple-zeta one, in PySCF, 2 runs (7 to 8 atoms): 585 to 1,452 s each on 16 vCPUs (AMD EPYC).", "CCSD(T) in a triple-zeta basis, and MP2 in that and a quadruple-zeta one, in PySCF (10 atoms): 3,764 s on 32 vCPUs (AMD EPYC).", "CCSD(T) in a triple-zeta basis, and MP2 in that and a quadruple-zeta one, in PySCF (5 atoms): 212 s on 8 vCPUs (AMD EPYC)."]}